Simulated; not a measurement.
{"formula": "SrPd2Si", "space_group": "Cmcm", "property": "Bader charges", "method": {"name": "r²SCAN, with Bader's analysis of the density", "program": "our DFT code", "known_error": "In our tests on over 100 crystals, our DFT code's and VASP's mean charges of an element differed by 0.01 e in the median, and by about 0.3 e at most, in perchlorates, where our DFT code's match a calculation with all the electrons."}, "notes": ["Sites are numbered by element in the order of the structure's list, and are given only where an element's atoms differ by 0.05 e or more.", "A Bader charge is not an oxidation state: in a salt it's usually smaller, and in an alloy it also counts how the atoms share the space.", "Our own script averages the atoms' charges, and gives any maximum of the density on a bond between two like atoms of a non-metal or metalloid to those atoms.", "Electrons between the atoms, as in an electride, count as an atom's unless the density has a maximum there."], "caution": "The crystal's structure or ground state is in some doubt; see the notes after the results.", "structure": {"cell": {"a": 4.306, "b": 17.585, "c": 4.291}, "sites": [["Sr", "4c", 0, 0.0999, 0.25], ["Pd", "4c", 0, 0.4517, 0.25], ["Pd", "4c", 0, 0.7513, 0.25], ["Si", "4c", 0, 0.3176, 0.25]], "relaxed_in": "r²SCAN", "starting_structure": "a guess, made by putting other elements into another crystal's structure, and relaxing or resizing it with learned potentials"}, "values": {"mean_charges_e": {"Sr": 1.4, "Pd": -0.92, "Si": 0.44}, "charges_of_unlike_sites_e": {"Pd1": -1.02, "Pd2": -0.82}, "mean_basin_volumes_Å3": {"Sr": 18.2, "Pd": 23.8, "Si": 15.3}}, "ground_state": {"method": "r²SCAN", "program": "our DFT code", "energy_above_hull_meV_per_atom": 0, "magnetic_order": "none"}, "notes_on_the_results": {"notes": ["The remaining notes are on the crystal's structure and ground state.", "Learned potentials relaxed some other structures of this formula and put them higher, and DFT didn't calculate them, so one may still be lower."]}, "run_times": {"this_property": ["Our DFT code, r²SCAN single point with Bader charges (8 atoms, 512 k-points): 25 s on 4 vCPUs (AMD EPYC)."]}}